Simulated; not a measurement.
{"series": "The ideal strength of tetragonal crystals in tension along [1 1 0]", "what_changes": "the crystal", "about": "These values are gathered from the members' own records, and the series may have further members that aren't given here. A pair of members is compared in the methods that have both. The methods disagree on it if two put it in opposite orders, each by more than any stated margin, and it's otherwise too close to tell if one is within that margin. Signs are counted likewise. A percentage is null where the mean size is within the margin. Agreement between methods doesn't show that they're right.", "quantities": [{"quantity": "the peak stress, in GPa", "methods_and_checks": ["The ideal strength is the first peak of the true stress against the engineering strain, along a path that keeps the cell's periodicity and the symmetry that the load leaves. It is an upper bound for a crystal with no defects, and real ones usually fail far below it. Each functional followed its own path in VASP 6.6.1 (a patched build), but any value of HSE06's is an estimate from a single point. On the cases calculated so far, the main method missed its check against published measurements, most of them taken from abstracts or at second hand: the limit in tension should be at least the strength of the best whiskers, nanowires and sheets, and was 2.4 times that at the median of 31 axes. But it was over 10% below in 5, mostly fcc metals along [1 1 0], whose measurements are themselves doubtful. Over all, the order was right in 84% of the pairs whose measurements differ by over 30%."], "members": [{"member": "tetragonal ZrO2", "note": "In r²SCAN the path becomes unstable at about 3.3% strain and 13.8 GPa, which is 14% of its highest stress, by a long elastic wave that runs along about (0, -1, 0) in x, y and z and moves the atoms along (1, 0, 0). Beyond that the crystal would leave this path. It may fail there, or turn into a less symmetric form that carries more, which wasn't followed.", "r2SCAN": 97.1, "PBEsol": 94.2, "RPBE": 74.3, "HSE06": 104.7}, {"member": "tetragonal HfO2", "note": "In r²SCAN the path becomes unstable at about 2.8% strain and 13.0 GPa, which is 13% of its highest stress, by a long elastic wave that runs along about (1, 0, 0) in x, y and z and moves the atoms along (0, 1, 0), or else by a phonon at Γ, which is imaginary in the same test. Beyond that the crystal would leave this path. It may fail there, or turn into a less symmetric form that carries more, which wasn't followed.", "r2SCAN": 103.7, "PBEsol": 98.1, "RPBE": 82.9, "HSE06": 111.1}], "agreement": {"margin": 0.2, "all methods": {"on_each_member's_sign": {"agree": 2, "disagree": 0}, "on_each_pair's_order": {"agree": 1, "disagree": 0}}, "PBEsol against r2SCAN": {"on_each_member's_sign": {"agree": 2, "disagree": 0}, "on_each_pair's_order": {"agree": 1, "disagree": 0}, "mean_difference": -4.25, "mean_absolute_difference_as_percent_of_the_mean_size": 4.2, "mean_absolute_difference_in_changes_between_members_as_percent_of_their_mean_size": 40.9}, "RPBE against r2SCAN": {"on_each_member's_sign": {"agree": 2, "disagree": 0}, "on_each_pair's_order": {"agree": 1, "disagree": 0}, "mean_difference": -21.8, "mean_absolute_difference_as_percent_of_the_mean_size": 21.7, "mean_absolute_difference_in_changes_between_members_as_percent_of_their_mean_size": 30.3}, "HSE06 against r2SCAN": {"on_each_member's_sign": {"agree": 2, "disagree": 0}, "on_each_pair's_order": {"agree": 1, "disagree": 0}, "mean_difference": 7.5, "mean_absolute_difference_as_percent_of_the_mean_size": 7.5, "mean_absolute_difference_in_changes_between_members_as_percent_of_their_mean_size": 3.0}}}, {"quantity": "the strain at the peak, in per cent", "methods_and_checks": ["The ideal strength is the first peak of the true stress against the engineering strain, along a path that keeps the cell's periodicity and the symmetry that the load leaves. It is an upper bound for a crystal with no defects, and real ones usually fail far below it. Each functional followed its own path in VASP 6.6.1 (a patched build), but any value of HSE06's is an estimate from a single point. On the cases calculated so far, the main method missed its check against published measurements, most of them taken from abstracts or at second hand: the limit in tension should be at least the strength of the best whiskers, nanowires and sheets, and was 2.4 times that at the median of 31 axes. But it was over 10% below in 5, mostly fcc metals along [1 1 0], whose measurements are themselves doubtful. Over all, the order was right in 84% of the pairs whose measurements differ by over 30%."], "members": [{"member": "tetragonal ZrO2", "note": "In r²SCAN the path becomes unstable at about 3.3% strain and 13.8 GPa, which is 14% of its highest stress, by a long elastic wave that runs along about (0, -1, 0) in x, y and z and moves the atoms along (1, 0, 0). Beyond that the crystal would leave this path. It may fail there, or turn into a less symmetric form that carries more, which wasn't followed.", "r2SCAN": 47.5, "PBEsol": 48.8, "RPBE": 40.0}, {"member": "tetragonal HfO2", "note": "In r²SCAN the path becomes unstable at about 2.8% strain and 13.0 GPa, which is 13% of its highest stress, by a long elastic wave that runs along about (1, 0, 0) in x, y and z and moves the atoms along (0, 1, 0), or else by a phonon at Γ, which is imaginary in the same test. Beyond that the crystal would leave this path. It may fail there, or turn into a less symmetric form that carries more, which wasn't followed.", "r2SCAN": 47.5, "PBEsol": 47.5, "RPBE": 45.0}], "agreement": {"margin": 2.0, "all methods": {"on_each_member's_sign": {"agree": 2, "disagree": 0}, "on_each_pair's_order": {"agree": 0, "disagree": 0, "too_close_to_tell": 1}}, "PBEsol against r2SCAN": {"on_each_member's_sign": {"agree": 2, "disagree": 0}, "on_each_pair's_order": {"agree": 0, "disagree": 0, "too_close_to_tell": 1}, "mean_difference": 0.65, "mean_absolute_difference_as_percent_of_the_mean_size": 1.4, "mean_absolute_difference_in_changes_between_members_as_percent_of_their_mean_size": null}, "RPBE against r2SCAN": {"on_each_member's_sign": {"agree": 2, "disagree": 0}, "on_each_pair's_order": {"agree": 0, "disagree": 0, "too_close_to_tell": 1}, "mean_difference": -5.0, "mean_absolute_difference_as_percent_of_the_mean_size": 10.5, "mean_absolute_difference_in_changes_between_members_as_percent_of_their_mean_size": null}}}]}